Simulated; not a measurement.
{"property": "nucleation of a metal on a surface: a small cluster, flat against heaped", "metal": "W", "atoms": 3, "substrate": "bare θ-TaN(0001), ending in Ta", "series": ["W clusters on bare θ-TaN(0001), ending in Ta, by the number of atoms", "Clusters of 3 atoms on bare θ-TaN(0001), ending in Ta, by the metal", "Clusters of 3 W atoms, by the substrate"], "slab": "The slab was cut from the bulk crystal, with 7 atomic layers, and Ta outermost on both sides. The lowest 3 are held at the bulk's places. Its cell has 84 atoms. θ-TaN has the structure of WC, and isn't the usual hexagonal phase, ε. Barrier films are mostly cubic or amorphous.", "method": "Plane-wave PAW DFT, with a dipole correction, a 3×3 k-mesh and 0.15 eV of Gaussian smearing, from which the energies are extrapolated to none. PBEsol (cutoff 510 eV) chose the structures. r²SCAN+rVV10 (510 eV) and RPBE (510 eV) relaxed those again wherever they give a value, with no wider search. All are on r²SCAN+rVV10's lattice. In the DFT code each final energy had a search for lower electronic states with collinear spins, which doesn't try every magnetic order. There is no spin–orbit, zero-point or thermal term, and no vibrations were calculated. The free atom is in each method's lowest state, which needn't be the real atom's.", "search": "The learned potentials PET-MAD-S v1.6.0 and PET-OMat-S v1.0.0 (with D3) and a third one relaxed 370 random, grown and altered starts, and any that split or came within 4.3 Å of its periodic image was dropped. PBEsol at 450 eV on a 2×2 k-mesh shifted off Γ began to relax 9 of their low structures, and went on with 4, of which 2 had the full settings. A potential also chose some of the relaxations' steps, but every structure here ends on DFT's own forces (at most 0.06 eV/Å, or 0.08 in the other relaxed methods).", "definitions": "A cluster is heaped if an atom sits on top of others, or stands over 1.2 Å above one and clearly further from the slab, so an upright one counts. Any other is called flat, and can be tilted, puckered or even three-dimensional. Either may be a saddle. One under which a bond of the slab has parted counts apart, as reacted. Reactions, alloying and defects weren't searched for. But for their difference, the energies are of the lower of flat and heaped, and a positive binding is a gain.", "known_errors": "This method missed our own marks against measurements. In r²SCAN+rVV10, dimers' binding on metals had a median error of 47% (0.09 eV; always guessing the measured median gives 34%), too strong in 6 of 14, with the right sign in 10 of 11 changes over 0.1 eV. Lone atoms' binding, nearly all on metals, had a median error of 26% (0.53 eV; always guessing the measured median gives 15%), too strong in 21 of 26, with the right sign in 48 of 62 changes over 0.1 eV. Whether the flat cluster of six is the lower gave the observed wetting in 50 of 59 pairs, and wrongly said 'wets' in 9 and 'does not wet' in 0, while guessing that metals alone are wetted gets 50. No nitride, silica or passivated face was among these. A search of twice the effort from another seed, on 25 random pairs of this sort, ended over 0.1 eV lower for 8 of 129 structures and as much higher for 1 (by at most 1.2 eV, or 11% of that one's binding against free atoms). It found 6 forms that the first hadn't, and missed 3. With a denser mesh (and a metal one layer thicker) or a wider sheet, the binding per atom of 12 clusters of four against free atoms moved by at most 0.09 eV (2%). Heaped less flat moved by at most 0.11 eV (10% of its mean size), but for one case whose new search missed the lowest heap, by 2.0 eV.", "doubts": ["Some of these results are doubtful; see the notes after them."], "energies_eV": {"binding per atom, against lone adatoms": {"PBEsol": 0.59, "r²SCAN+rVV10": 0.5, "RPBE": 0.47}, "binding of the last atom, against a lone adatom": {"PBEsol": 0.76, "r²SCAN+rVV10": 0.66, "RPBE": 0.58}, "energy per atom over the bulk metal": {"PBEsol": 1.38, "r²SCAN+rVV10": 1.37, "RPBE": 1.2}, "binding per atom, against free atoms": {"PBEsol": 7.76, "r²SCAN+rVV10": 6.98, "RPBE": 6.46}}, "agreement_on_the_sign": {"binding per atom, against lone adatoms": "all 3 methods agree"}, "forms_not_found": {"heaped": "The potentials' search gave no heaped structure, so DFT tried none."}, "structures_in_PBEsol": {"surface_cell_ang": [[10.15, 0.0], [-5.07, 8.79]], "flat": {"shape": "planar", "raised_atoms": 0, "distances_between_neighbours_ang": [2.38, 2.6, 2.73], "each_atom's_nearest_in_the_slab_ang": ["Ta 2.60, Ta 2.61", "Ta 2.44, Ta 2.69", "Ta 2.64, Ta 2.68, Ta 2.94"], "heights_over_the_clean_slab's_highest_atom_but_H_ang": [2.14, 2.03, 2.13], "largest_move_of_a_slab_atom_but_H_ang": 0.07, "bader_charge_e": -1.03, "atoms'_Hirshfeld_moments_muB": [0.0, 0.0, 0.0], "moment_of_the_cell_muB": 0.0, "work_function_eV": 3.92, "binding_within_the_cluster_lifted_off_and_frozen_eV": 8.89, "binding_of_that_frozen_cluster_to_the_slab_eV": 14.39, "distance_to_its_periodic_image_ang": 7.7, "atoms_from_its_middle_ang": ["W -0.77 1.16 0.04", "W -0.67 -1.44 -0.07", "W 1.44 0.29 0.03"], "nearest_slab_atoms_ang": ["Ta 0.42 -0.85 -2.17", "Ta -2.14 0.54 -2.07", "Ta 0.43 2.06 -2.08", "Ta 2.96 0.61 -2.11", "Ta -2.17 -2.36 -2.10", "Ta 0.38 -3.79 -2.05"]}}, "lone_adatom": {"binding_against_the_free_atom_eV": {"PBEsol": 7.17, "r²SCAN+rVV10": 6.48, "RPBE": 5.99}, "in_PBEsol": {"each_atom's_nearest_in_the_slab_ang": ["Ta 2.56, Ta 2.56, Ta 2.56"], "heights_over_the_clean_slab's_highest_atom_but_H_ang": [1.88], "largest_move_of_a_slab_atom_but_H_ang": 0.06, "bader_charge_e": -0.57, "atoms'_Hirshfeld_moments_muB": [0.0], "moment_of_the_cell_muB": 0.0, "work_function_eV": 4.51}}, "free_atom's_unpaired_electrons": {"PBEsol": 6.0, "r²SCAN+rVV10": 6.0, "RPBE": 6.0}, "bulk_metal_cohesive_energy_eV": {"PBEsol": 9.14, "r²SCAN+rVV10": 8.35, "RPBE": 7.66}, "clean_slab_in_PBEsol": {"work_function_eV": 5.13}, "other_runs": "Those of the lone adatom, the clean slab and the other references are in this pair's record of two atoms, and each smaller cluster's in its own.", "notes_on_the_results": {"doubts": ["The program questioned the state or energy of the flat cluster of 2 in r²SCAN+rVV10 (unconfirmed_state), the flat cluster in r²SCAN+rVV10 (unconfirmed_state) and the clean slab in r²SCAN+rVV10 (lower_energy_magnetic_state, unconfirmed_state).", "The clean slab is magnetic in r²SCAN+rVV10, which may be an artefact, and the energies there include whatever of that magnetism the metal quenches."]}, "run_times": ["relaxations with a learned potential, and not DFT, 3 runs (87 atoms): 1 to 16 s each on one shared H100.", "search for a cluster's structures on the learned potential PET-MAD-S v1.6.0 (87 atoms): 332 s on 8 vCPUs (AMD EPYC).", "search for a cluster's structures on the learned potential PET-OMat-S v1.0.0 (87 atoms): 263 s on 8 vCPUs (Intel Xeon).", "PBEsol points of a first look at a cluster, in the DFT code, 5 runs (87 atoms): 178 to 235 s each on 8 vCPUs (AMD EPYC).", "PBEsol points of a first look at a cluster (first steps chosen on PET-MAD-S v1.6.0, corrected to them), in the DFT code, 3 runs (87 atoms): 167 to 205 s each on 8 vCPUs (AMD EPYC).", "PBEsol points of a first look at a cluster (first steps chosen on PET-OMat-S v1.0.0, corrected to them), in the DFT code (87 atoms): 224 s on 8 vCPUs (AMD EPYC).", "PBEsol points that relax a cluster (first steps chosen on PET-MAD-S v1.6.0, corrected to them), in the DFT code, 2 runs (87 atoms): 48 to 71 s each on 8 vCPUs (AMD EPYC).", "PBEsol points that relax a cluster (first steps chosen on PET-OMat-S v1.0.0, corrected to them), in the DFT code (87 atoms): 134 s on 8 vCPUs (AMD EPYC).", "PBEsol points that relax a cluster, with the search for lower states (first steps chosen on PET-MAD-S v1.6.0, corrected to them), in the DFT code (87 atoms): 566 s on 16 vCPUs (AMD EPYC).", "PBEsol points that relax a cluster, with the search for lower states (first steps chosen on PET-OMat-S v1.0.0, corrected to them), in the DFT code (87 atoms): 1,055 s on 16 vCPUs (AMD EPYC).", "r²SCAN+rVV10 points that relax a cluster, with the search for lower states (first steps chosen on PET-MAD-S v1.6.0, corrected to them), in the DFT code (87 atoms): 2,720 s on 16 vCPUs (AMD EPYC).", "RPBE points that relax a cluster, with the search for lower states (first steps chosen on PET-MAD-S v1.6.0, corrected to them), in the DFT code (87 atoms): 616 s on 16 vCPUs (AMD EPYC).", "PBEsol single points of a cluster lifted off its slab, with the search for lower states, in the DFT code (3 atoms): 51 s on 8 vCPUs (AMD EPYC)."]}